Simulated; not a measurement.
{"formula": "La2MnNi9", "space_group": "P4/mmm", "property": "magnetic ground state among collinear orders", "method": {"name": "r²SCAN", "program": "dft", "known_error": "On metals of V to Ni other than oxides and halides in our tests, it told rightly whether a magnet has a net moment or is an antiferromagnet in 82 of 96, made strong magnets' net moments 14% too large on average, and gave moments to 13 of 22 that have no magnetic order. Its competing phases and elements may have used any of our builds. Put on one zero, their energies agreed within 0.13 meV per atom in nine of ten, but about one magnetic run in fifty ended in another state."}, "notes": ["The moments are spins alone, and a site's is that within a sphere whose radius is about 0.4 of its atom's shortest bond.", "A label such as Ni1 counts that element's sites, in the structure's order.", "Moments that are too large can reverse the polarisation's sign, as they do in iron.", "In our tests r²SCAN made most magnetic metals' net moments too large, a few by over half. A weak moment can be several times too large, and even a large one may not be real."], "caution": "Some of these results are doubtful; see the notes after them.", "values": {"magnetic_order": "ferromagnetic", "kind_of_order_is_decided_in_this_method": false, "net_moment_μB_per_formula_unit": 6.25, "magnetisation_T": 0.44, "site_moments_μB": {"La": -0.04, "Mn": 3.69, "Ni1": 0.78, "Ni4": 0.54}, "spin_polarisation_at_fermi_level_percent": -52, "list_of_orders": [{"order": "parallel spins", "energy_meV_per_magnetic_atom": 0}, {"order": "spins opposed in none of the Mn–Mn pairs at 3.84 Å and half at 11.24 Å", "energy_meV_per_magnetic_atom": 0.1}, {"order": "spins opposed in none of the Mn–Mn pairs at 3.84 Å and all at 11.24 Å", "energy_meV_per_magnetic_atom": 0.8}, {"order": "spins opposed in half of the Mn–Mn pairs at 3.84 Å and none at 11.24 Å", "energy_meV_per_magnetic_atom": 29}, {"order": "spins opposed in all of the Mn–Mn pairs at 3.84 Å and all at 11.24 Å", "energy_meV_per_magnetic_atom": 50}]}, "structure": {"cell": {"a": 3.844, "c": 11.237}, "sites": [["La", "2g", 0, 0, 0.3224], ["Mn", "1a", 0, 0, 0], ["Ni", "1c", 0.5, 0.5, 0], ["Ni", "2e", 0, 0.5, 0.5], ["Ni", "2h", 0.5, 0.5, 0.3216], ["Ni", "4i", 0, 0.5, 0.1391]], "relaxed_in": "r²SCAN", "starting_structure": "a guess, made by putting other elements into a known structure and scaling its cell"}, "ground_state": {"method": "r²SCAN", "program": "dft", "energy_above_hull_meV_per_atom": 251}, "notes_on_the_results": {"notes": ["By their coarse meshes of k-points, the list's energies can be several meV off.", "The polarisation is averaged over about 0.1 eV, and is negative since it favours the minority spin.", "Another structure of this formula, one built by analogy with a form of La₂Ni₉Al, in space group Cmmm, lies 238 meV per atom below the crystal.", "The magnetic order is undecided, since the lowest states are too close to rank with confidence. One of them has opposed spins and no net moment, and the values are for another.", "This is the lowest state found from eight collinear starts. The list's distances and energies, per magnetic atom, are from rougher runs with fewer k-points, on the structure relaxed from parallel spins. With the full k-points, and relaxed only where that promised a gain, the best other state lies 0.1 meV per magnetic atom higher. The list leaves out further states, from +29 up. The atoms that count as magnetic here are all of the Mn and 5/9 of the Ni."]}}